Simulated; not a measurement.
{"series": "The 180° wall on (10-10), the zigzag inversion boundary IDB*, in bulk AlN that is strained across its polar axis", "what_changes": "the biaxial strain", "about": "These values are gathered from the members' own records, and the series may have further members that aren't given here. A pair of members is compared in the methods that have both. The methods disagree on it if two put it in opposite orders, each by more than any stated margin, and it's otherwise too close to tell if one is within that margin. Signs are counted likewise. A percentage is null where the mean size is within the margin. Agreement between methods doesn't show that they're right.", "quantities": [{"quantity": "the wall's energy, in mJ/m²", "methods_and_checks": ["Plane-wave PAW DFT at 0 K in the DFT code. r²SCAN+rVV10, r²SCAN and PBEsol each have their own structures, and the LDA and HSE06 are single points on the first's, scaled to their own lattices. No directly measured wall energy was found to check these against."], "members": [{"member": "−4%", "r²SCAN+rVV10": 303.0, "r²SCAN": 287.1, "PBEsol": 300.5, "LDA": 317.0, "HSE06": 291.8}, {"member": "−3%", "r²SCAN+rVV10": 292.6, "r²SCAN": 277.5, "PBEsol": 289.7, "LDA": 305.6, "HSE06": 281.9}, {"member": "−2%", "r²SCAN+rVV10": 281.2, "r²SCAN": 267.1, "PBEsol": 277.8, "LDA": 292.8, "HSE06": 271.3}, {"member": "−1%", "r²SCAN+rVV10": 269.1, "r²SCAN": 256.0, "PBEsol": 265.2, "LDA": 279.7, "HSE06": 260.0}, {"member": "0%", "r²SCAN+rVV10": 256.8, "r²SCAN": 244.6, "PBEsol": 252.2, "LDA": 265.9, "HSE06": 248.2}, {"member": "+1%", "r²SCAN+rVV10": 244.4, "r²SCAN": 233.3, "PBEsol": 239.3, "LDA": 252.4, "HSE06": 236.7}, {"member": "+2%", "r²SCAN+rVV10": 232.1, "r²SCAN": 222.0, "PBEsol": 226.5, "LDA": 238.8, "HSE06": 225.1}, {"member": "+3%", "r²SCAN+rVV10": 220.1, "r²SCAN": 210.9, "PBEsol": 213.8, "LDA": 225.2, "HSE06": 213.7}, {"member": "+4%", "r²SCAN+rVV10": 208.1, "r²SCAN": 200.0, "PBEsol": 201.0, "LDA": 211.6, "HSE06": 202.3}, {"member": "+5%", "r²SCAN+rVV10": 196.0, "r²SCAN": 189.1, "PBEsol": 187.7, "LDA": 197.3, "HSE06": 190.8}], "agreement": {"margin": 2.0, "all methods": {"on_each_member's_sign": {"agree": 10, "disagree": 0}, "on_each_pair's_order": {"agree": 45, "disagree": 0}}, "r²SCAN against r²SCAN+rVV10": {"on_each_member's_sign": {"agree": 10, "disagree": 0}, "on_each_pair's_order": {"agree": 45, "disagree": 0}, "mean_difference": -11.6, "mean_absolute_difference_as_percent_of_the_mean_size": 4.6, "mean_absolute_difference_in_changes_between_members_as_percent_of_their_mean_size": 8.3}, "PBEsol against r²SCAN+rVV10": {"on_each_member's_sign": {"agree": 10, "disagree": 0}, "on_each_pair's_order": {"agree": 45, "disagree": 0}, "mean_difference": -4.97, "mean_absolute_difference_as_percent_of_the_mean_size": 2.0, "mean_absolute_difference_in_changes_between_members_as_percent_of_their_mean_size": 5.1}, "LDA against r²SCAN+rVV10": {"on_each_member's_sign": {"agree": 10, "disagree": 0}, "on_each_pair's_order": {"agree": 45, "disagree": 0}, "mean_difference": 8.29, "mean_absolute_difference_as_percent_of_the_mean_size": 3.3, "mean_absolute_difference_in_changes_between_members_as_percent_of_their_mean_size": 11.4}, "HSE06 against r²SCAN+rVV10": {"on_each_member's_sign": {"agree": 10, "disagree": 0}, "on_each_pair's_order": {"agree": 45, "disagree": 0}, "mean_difference": -8.16, "mean_absolute_difference_as_percent_of_the_mean_size": 3.3, "mean_absolute_difference_in_changes_between_members_as_percent_of_their_mean_size": 5.7}}}, {"quantity": "the barrier to one step of the whole wall, in mJ/m²", "methods_and_checks": ["Plane-wave PAW DFT at 0 K in the DFT code. r²SCAN+rVV10, r²SCAN and PBEsol each have their own structures, and the LDA and HSE06 are single points on the first's, scaled to their own lattices. These barriers are for a periodic cell, and none has been checked against a measurement. In AlN eight defects' effects on one changed by 100% of their mean size, on average, in a cell of twice the area."], "members": [{"member": "−4%", "r²SCAN+rVV10": 820.8, "r²SCAN": 813.8, "PBEsol": 767.7, "LDA": 810.0, "HSE06": 811.7}, {"member": "−3%", "r²SCAN+rVV10": 737.1, "r²SCAN": 731.6, "PBEsol": 686.5, "LDA": 724.5, "HSE06": 728.7}, {"member": "−2%", "r²SCAN+rVV10": 662.3, "r²SCAN": 658.4, "PBEsol": 613.9, "LDA": 647.9, "HSE06": 654.7}, {"member": "−1%", "r²SCAN+rVV10": 595.9, "r²SCAN": 593.4, "PBEsol": 549.3, "LDA": 579.4, "HSE06": 588.6}, {"member": "0%", "r²SCAN+rVV10": 535.9, "r²SCAN": 535.1, "PBEsol": 491.5, "LDA": 517.9, "HSE06": 529.5}, {"member": "+1%", "r²SCAN+rVV10": 482.1, "r²SCAN": 482.3, "PBEsol": 438.9, "LDA": 462.1, "HSE06": 476.1}, {"member": "+2%", "r²SCAN+rVV10": 432.5, "r²SCAN": 434.4, "PBEsol": 390.2, "LDA": 410.1, "HSE06": 426.9}, {"member": "+3%", "r²SCAN+rVV10": 386.3, "r²SCAN": 389.6, "PBEsol": 344.6, "LDA": 361.2, "HSE06": 381.1}, {"member": "+4%", "r²SCAN+rVV10": 342.2, "r²SCAN": 346.9, "PBEsol": 300.8, "LDA": 314.0, "HSE06": 337.1}, {"member": "+5%", "r²SCAN+rVV10": 298.5, "r²SCAN": 304.6, "PBEsol": 256.4, "LDA": 266.3, "HSE06": 293.5}], "agreement": {"margin": 2.0, "all methods": {"on_each_member's_sign": {"agree": 10, "disagree": 0}, "on_each_pair's_order": {"agree": 45, "disagree": 0}}, "r²SCAN against r²SCAN+rVV10": {"on_each_member's_sign": {"agree": 10, "disagree": 0}, "on_each_pair's_order": {"agree": 45, "disagree": 0}, "mean_difference": -0.35, "mean_absolute_difference_as_percent_of_the_mean_size": 0.7, "mean_absolute_difference_in_changes_between_members_as_percent_of_their_mean_size": 2.6}, "PBEsol against r²SCAN+rVV10": {"on_each_member's_sign": {"agree": 10, "disagree": 0}, "on_each_pair's_order": {"agree": 45, "disagree": 0}, "mean_difference": -45.4, "mean_absolute_difference_as_percent_of_the_mean_size": 8.6, "mean_absolute_difference_in_changes_between_members_as_percent_of_their_mean_size": 2.3}, "LDA against r²SCAN+rVV10": {"on_each_member's_sign": {"agree": 10, "disagree": 0}, "on_each_pair's_order": {"agree": 45, "disagree": 0}, "mean_difference": -20.0, "mean_absolute_difference_as_percent_of_the_mean_size": 3.8, "mean_absolute_difference_in_changes_between_members_as_percent_of_their_mean_size": 4.0}, "HSE06 against r²SCAN+rVV10": {"on_each_member's_sign": {"agree": 10, "disagree": 0}, "on_each_pair's_order": {"agree": 45, "disagree": 0}, "mean_difference": -6.57, "mean_absolute_difference_as_percent_of_the_mean_size": 1.2, "mean_absolute_difference_in_changes_between_members_as_percent_of_their_mean_size": 0.8}}}]}